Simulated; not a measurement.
{"formula": "Rb5V2S6", "space_group": "C2/c", "property": "magnetic ground state among collinear orders", "method": {"name": "r²SCAN+rVV10", "program": "dft", "known_error": "On insulators without a U in our tests, it told rightly whether a magnet has a net moment or is an antiferromagnet in 124 of 135, missed measured ordered moments by 0.4 μB on average, and gave an order to 9 of 22 that really have none. Its competing phases and elements may have used any of our builds. Put on one zero, their energies agreed within 0.13 meV per atom in nine of ten, but about one magnetic run in fifty ended in another state."}, "notes": ["The moments are spins alone, and a site's is that within a sphere whose radius is about 0.4 of its atom's shortest bond.", "Without a U, the gap in r²SCAN+rVV10 of a compound with moments on an open d shell can be several times too narrow."], "caution": "Some of these results are doubtful; see the notes after them.", "structure": {"cell": {"a": 12.637, "b": 8.004, "c": 16.944, "beta": 102.31}, "sites": [["Rb", "4e", 0, 0.1122, 0.25], ["Rb", "8f", 0.0639, 0.2424, 0.9982], ["Rb", "8f", 0.1604, 0.4169, 0.7225], ["V", "8f", 0.2292, 0.3518, 0.432], ["S", "8f", 0.0665, 0.4384, 0.3739], ["S", "8f", 0.1472, 0.0576, 0.6333], ["S", "8f", 0.2267, 0.0671, 0.4367]], "relaxed_in": "r²SCAN+rVV10", "starting_structure": "a guess, made by putting other elements into another crystal's structure, and relaxing or resizing it with learned potentials"}, "values": {"magnetic_order": "antiferromagnetic", "kind_of_order_is_decided_in_this_method": false, "net_moment_μB_per_formula_unit": 0.0, "site_moments_μB": {"V": [1.18, -1.18, 0.38, -0.38]}, "list_of_orders_from_another_structure_or_filling": [{"order": "another order (0.9 μB on only half of the V)", "energy_meV_per_magnetic_atom": -14.3}, {"order": "spins opposed in half of the V–V pairs at 7.46 Å (0.9 μB on only half of the V)", "energy_meV_per_magnetic_atom": -13.8}, {"order": "parallel spins (0.4 μB on V)", "energy_meV_per_magnetic_atom": 0}, {"order": "spins opposed in none of the V–V pairs at 2.71 Å, all at 7.07 Å, all at 7.46 Å and all at 7.48 Å (0.4 μB on V)", "energy_meV_per_magnetic_atom": 0.2}, {"order": "the ground state's order (spins opposed in all of the V–V pairs at 2.71 Å, all at 7.07 Å, none at 7.46 Å and none at 7.48 Å)", "energy_meV_per_magnetic_atom": 66}]}, "ground_state": {"method": "r²SCAN+rVV10", "program": "dft", "energy_above_hull_meV_per_atom": 0}, "notes_on_the_results": {"notes": ["By their coarse meshes of k-points, the list's energies can be several meV off.", "The runs in the list of orders had another structure, spin state or filling of the orbitals than the ground state, so their energies don't measure the coupling of its spins.", "The magnetic order is undecided, since the lowest states are too close to rank with confidence. One of them has a net moment of 1.0 μB per formula unit, and the values are for another. Spins are parallel out to 8.00 Å, and opposed in all of the V–V pairs at 8.80 Å and in all at 9.57 Å. That leaves out the V atoms with smaller moments. The spins form alternating (001) layers, 8.3 Å apart.", "This is the lowest state found from 14 collinear starts. The list's distances and energies, per magnetic atom, are from rougher runs with fewer k-points, on the structure to which parallel spins first relaxed. With the two compared states relaxed and with the full k-points, this state lies 0.5 meV per magnetic atom below the state whose large V spins are parallel. The order that is lowest in the list has no final run to set against this one, so the pattern of the opposed spins is in doubt. The list leaves out further states, from +69 up. In the list, the state at +66 is a metal. The atoms that count as magnetic here are half of the V.", "Parallel spins gain 57 meV per magnetic atom when they are relaxed from the opposed order's symmetrised structure and larger moments. That shifts atoms by up to 0.07 Å, and the gain includes any tilts or other moves that come with it. The comparison of the orders is with that state.", "In its magnetic order, a distortion shifts atoms by up to 0.06 Å, which is averaged out in the structure that is given. Before that averaging, half of V has 4 S at 2.22 to 2.30 Å and half has 4 S at 2.17 to 2.26 Å."]}}